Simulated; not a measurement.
{"title": "Ordered monolayers of R–PO(OH)₂ (R = 1H,1H,2H,2H-perfluorodecyl) on bare anatase TiO₂(101)", "method": "Plane-wave PAW DFT in VASP 6.6.1, at 0 K with no vibrations. rev-vdW-DF2 relaxed the structures, and r²SCAN+rVV10, optB88-vdW and BEEF-vdW are single points on those. The three vdW-DFs use VASP's recommended PAW datasets at 500 eV, and r²SCAN+rVV10 harder ones at 600 eV. The single points have real-space projectors, a dipole correction and on a metal a finer mesh of k-points than the relaxations. Smearing is Gaussian, of 0.15 eV on a metal and otherwise 0.03, and energies are extrapolated to none. At each density, rigid molecules with extended chains were packed from random starts, the learned potential PET-MAD-S with D3 relaxed and varied the best of those, and DFT relaxed the lowest few. The free molecule is the lowest of up to four conformers, with its chain extended. A second search on the potential began from the lowest arrangements of the heads and their protons that it had found with ethyl tails. Where a layer seemed to lie too high it had a further start, which was built from a like layer with another tail or on a like face, or came from a longer search on the potential.", "known_errors": "This kind of calculation missed our marks against measured monolayers, each of which was compared at its measured density, or else at the one with the lowest energy per molecule. For 33 layers the change of work function was off by 0.5 to 0.6 eV (69 to 87%, by the functional), mostly too negative, which is about as poor as guessing one value. Only 8 of those were measured from a clean face, and there rev-vdW-DF2 was off by 0.4 eV (56%). The tilts of 22 were off by 23° (109%), mostly too large. The thicknesses of 13 were off by 18%, and the densities of 18 by 19%, both mostly too small. The energies are unchecked. A second, harder search of 55 random layers found a packing over 0.1 eV lower for 3 of them, by up to 0.3 eV (16%). It moved their changes of work function, which depend strongly on the packing, by about 0.14 eV (12%) on average, and by up to 1.6 eV. Finer k-points moved 16 layers' energies by at most 0.02 eV (0.3% on average). The layer is a perfect crystal with at most three molecules in its cell, on a flat face. So small a cell can space the heads unevenly, which overstates a layer's crowding. A real layer has disordered chains, domains and pinholes, and may rebuild the face, as thiolates do on Cu, Ag and Au by binding adatoms. The search started from the stated form of the head, with acidic protons free to move, so another form may be lower. No barrier to forming the layer, or to its falling apart, was calculated. The energies leave out the entropy that a gas loses on binding, and any solvent, so they don't by themselves say which density forms. ", "face": {"name": "bare anatase TiO₂(101)", "made": "The slab was cut from the bulk crystal, with 4 corrugated layers, of which the lowest is held. Its back is bare and relaxed. It keeps the lattice constants of r²SCAN+rVV10, and was relaxed again in each layer's own cell."}, "molecule": {"formula": "C₁₀H₆F₁₇O₃P", "smiles": "OP(=O)(O)CCC(F)(F)C(F)(F)C(F)(F)C(F)(F)C(F)(F)C(F)(F)C(F)(F)C(F)(F)F", "R": "1H,1H,2H,2H-perfluorodecyl"}, "equation": "R–PO(OH)₂ → RPO₃H* + H*", "notation": "* marks what is on the face, and a negative energy is downhill from the clean face and the gas. The H* is on one of the face's anions. A tilt is from the face's normal, and the thickness runs from the clean face's highest atom to each molecule's highest, both other than H, and is averaged over the cell's molecules. The change of work function is that of the vacuum level over the face, against that under the slab. It leaves out band bending.", "layers": [{"molecules_per_nm²": 3.45, "area_per_molecule_Å²": 29.0, "molecules_in_the_cell": 2, "k_points": "2×3", "energy_of_the_equation_per_molecule_eV": {"rev-vdW-DF2": -2.79, "r²SCAN+rVV10": -3.14, "optB88-vdW": -3.39, "BEEF-vdW": -2.55}, "energy_per_area_in_rev-vdW-DF2_eV_per_nm²": -9.6, "change_of_work_function_eV": {"rev-vdW-DF2": 0.38, "r²SCAN+rVV10": 0.43, "optB88-vdW": 0.39, "BEEF-vdW": 0.48}, "tilt_of_each_tail_degrees": [26, 25], "thickness_Å": 15.3, "gauche_bonds_within_the_cell's_tails": 0, "each_molecule's_bonds_to_the_face_Å": ["O–Ti 2.03, O–Ti 2.06", "O–Ti 1.96"], "packings_relaxed_with_the_potential": 480, "DFT's_other_packings_above_it_eV_per_molecule": [0.02, 0.11]}, {"molecules_per_nm²": 2.58, "area_per_molecule_Å²": 38.7, "molecules_in_the_cell": 1, "k_points": "3×3", "energy_of_the_equation_per_molecule_eV": {"rev-vdW-DF2": -2.84, "r²SCAN+rVV10": -3.28, "optB88-vdW": -3.42, "BEEF-vdW": -2.5}, "energy_per_area_in_rev-vdW-DF2_eV_per_nm²": -7.3, "change_of_work_function_eV": {"rev-vdW-DF2": 0.01, "r²SCAN+rVV10": 0.04, "optB88-vdW": 0.02, "BEEF-vdW": 0.08}, "tilt_of_each_tail_degrees": [49], "thickness_Å": 12.0, "gauche_bonds_within_the_cell's_tails": 0, "each_molecule's_bonds_to_the_face_Å": ["O–Ti 2.02, O–Ti 2.07"], "packings_relaxed_with_the_potential": 236, "DFT's_other_packings_above_it_eV_per_molecule": [0.02, 0.05]}, {"molecules_per_nm²": 2.07, "area_per_molecule_Å²": 48.4, "molecules_in_the_cell": 2, "k_points": "2×2", "energy_of_the_equation_per_molecule_eV": {"rev-vdW-DF2": -2.69, "r²SCAN+rVV10": -3.09, "optB88-vdW": -3.22, "BEEF-vdW": -2.3}, "energy_per_area_in_rev-vdW-DF2_eV_per_nm²": -5.6, "change_of_work_function_eV": {"rev-vdW-DF2": 0.07, "r²SCAN+rVV10": 0.13, "optB88-vdW": 0.08, "BEEF-vdW": 0.15}, "tilt_of_each_tail_degrees": [55, 59], "thickness_Å": 10.5, "gauche_bonds_within_the_cell's_tails": 0, "each_molecule's_bonds_to_the_face_Å": ["O–Ti 1.98, O–Ti 1.99", "O–Ti 1.98, O–Ti 1.99"], "packings_relaxed_with_the_potential": 480, "DFT's_other_packings_above_it_eV_per_molecule": [0.03, 0.03, 0.12, 0.21], "notes_on_the_results": {"doubts": ["Protons moved as it relaxed. In each cell the molecules have given 3 to the face, where by the equation they give 2. The values are of the relaxed structure."]}}], "between_the_densities": {"molecules_per_nm²_with_the_lowest_energy_per_molecule": {"rev-vdW-DF2": 2.58, "r²SCAN+rVV10": 2.58, "optB88-vdW": 2.58, "BEEF-vdW": 3.45}, "one_density_is_within_0.05_eV_of_the_lowest_in_every_method": false, "energy_of_each_added_molecule_eV": {"from 2.07 to 2.58 per nm²": {"rev-vdW-DF2": -3.5, "r²SCAN+rVV10": -4.0, "optB88-vdW": -4.2, "BEEF-vdW": -3.3}, "from 2.58 to 3.45 per nm²": {"rev-vdW-DF2": -2.6, "r²SCAN+rVV10": -2.7, "optB88-vdW": -3.3, "BEEF-vdW": -2.7}}, "note": "An added molecule's energy is a small difference between two layers, which magnifies their errors several times."}, "structure_of_one_layer": {"molecules_per_nm²": 3.45, "cell_Å": [[-9.438, 5.124, 0.0], [-1.888, -5.124, 0.0], [0.0, 0.0, 48.0]], "atoms_Å": ["O -1.89 -3.60 1.00 held", "Ti -1.89 -2.00 1.88 held", "O -9.44 3.63 1.66 held", "O -1.89 -0.04 2.40 held", "Ti -1.89 -4.78 2.41 held", "O -1.89 -2.95 3.38 held", "O -9.44 5.04 4.48", "Ti -1.90 -3.46 5.32", "O -9.44 2.07 5.40", "O -1.89 -1.56 5.99", "Ti -9.44 3.93 6.07", "O -1.90 -4.48 6.89", "O -9.43 3.57 8.04", "Ti -1.91 -4.86 8.81", "O -9.44 0.66 8.91", "O -1.90 -3.00 9.54", "Ti -9.44 2.50 9.65", "O -9.42 4.35 10.41", "O -9.52 2.17 11.58", "Ti -9.51 4.06 12.31", "O -1.92 -0.69 12.45", "O -1.88 -4.43 13.21", "Ti -9.43 1.12 13.15", "O -9.49 2.91 13.89", "O -3.78 1.53 1.00 held", "Ti -5.66 -2.00 1.88 held", "O -3.78 -1.50 1.66 held", "O -5.66 -0.04 2.40 held", "Ti -3.78 0.34 2.41 held", "O -5.66 -2.95 3.38 held", "O -3.77 -0.09 4.49", "Ti -3.77 1.64 5.33", "O -3.78 -3.05 5.40", "O -5.66 -1.56 5.99", "Ti -3.78 -1.19 6.11", "O -3.77 0.63 6.90", "O -3.78 -1.57 8.07", "Ti -3.77 0.21 8.85", "O -1.89 0.62 8.97", "O -5.66 -3.01 9.54", "Ti -3.79 -2.63 9.74", "O -3.81 -0.81 10.46", "O -3.80 -2.99 11.68", "Ti -3.77 -1.17 12.46", "O -5.66 -0.73 12.52", "O -3.81 0.73 13.32", "Ti -1.91 1.18 13.42", "O -3.74 -2.20 14.04", "O -7.55 1.53 1.00 held", "Ti -7.55 3.12 1.88 held", "O -7.55 -1.50 1.66 held", "O -9.44 -0.04 2.40 held", "Ti -7.55 0.34 2.41 held", "O -7.55 2.17 3.38 held", "O -7.55 -0.09 4.48", "Ti -7.55 1.66 5.31", "O -5.66 2.07 5.39", "O -7.55 3.57 5.98", "Ti -7.55 -1.20 6.07", "O -7.55 0.64 6.88", "O -7.55 -1.57 8.04", "Ti -7.55 0.26 8.79", "O -5.67 0.63 8.93", "O -7.55 2.11 9.58", "Ti -5.65 2.48 9.65", "O -7.57 -0.80 10.38", "O -5.54 2.18 11.62", "Ti -7.57 -1.07 12.26", "O -9.45 -0.75 12.45", "O -7.55 0.82 12.78", "Ti -5.66 1.12 13.22", "O -5.74 2.99 13.96", "O -6.28 0.65 15.09", "P -7.60 0.89 15.83", "O -8.89 0.57 15.06", "O -7.58 2.43 16.25", "C -7.59 -0.09 17.33", "C -6.44 0.30 18.27", "C -6.42 -0.60 19.49", "F -6.08 -1.89 19.12", "F -7.67 -0.66 20.08", "C -5.42 -0.13 20.59", "F -4.14 -0.34 20.11", "F -5.59 1.22 20.76", "C -5.57 -0.81 21.99", "F -5.90 -2.12 21.82", "F -6.60 -0.18 22.64", "C -4.28 -0.74 22.88", "F -3.43 -1.72 22.46", "F -3.68 0.47 22.71", "C -4.56 -0.95 24.41", "F -5.17 0.18 24.88", "F -5.42 -2.01 24.56", "C -3.27 -1.23 25.26", "F -2.32 -0.31 24.92", "F -2.82 -2.48 24.96", "C -3.49 -1.15 26.81", "F -3.85 0.12 27.16", "F -4.50 -2.01 27.15", "C -2.24 -1.51 27.68", "F -1.82 -2.77 27.44", "F -1.23 -0.65 27.44", "F -2.59 -1.41 28.98", "H -8.48 2.89 16.36", "H -7.51 -1.15 17.03", "H -8.56 0.04 17.83", "H -6.55 1.34 18.61", "H -5.46 0.20 17.77", "O -1.82 0.44 15.23", "P -1.71 -0.57 16.38", "O -0.54 -1.54 16.22", "O -3.09 -1.34 16.51", "C -1.49 0.32 17.93", "C -1.05 -0.63 19.05", "C -0.31 0.11 20.15", "F -1.10 1.10 20.69", "F 0.81 0.74 19.63", "C 0.16 -0.86 21.28", "F -0.93 -1.59 21.68", "F 1.08 -1.72 20.73", "C 0.78 -0.19 22.56", "F -0.18 0.59 23.12", "F 1.83 0.60 22.17", "C 1.31 -1.22 23.63", "F 0.30 -2.08 23.95", "F 2.34 -1.92 23.08", "C 1.81 -0.56 24.97", "F 2.89 0.23 24.70", "F 0.81 0.22 25.48", "C 2.22 -1.60 26.08", "F 3.04 -2.55 25.53", "F 1.09 -2.21 26.54", "C 2.97 -0.96 27.29", "F 4.24 -0.65 26.91", "F 2.34 0.19 27.68", "C 3.07 -1.89 28.55", "F 1.87 -2.03 29.14", "F 3.54 -3.11 28.21", "F 3.92 -1.33 29.43", "H -3.42 -1.71 15.62", "H -2.40 0.87 18.19", "H -0.70 1.06 17.71", "H -0.36 -1.40 18.67", "H -1.91 -1.15 19.50", "H -6.35 3.18 14.70", "H -9.73 3.21 14.85"]}, "run_times": ["rev-vdW-DF2 relaxation of a molecule in VASP, with the learned potential PET-MAD-S choosing the steps, 3 runs (37 atoms): 749 to 2,086 s each on 32 vCPUs (AMD EPYC).", "single points of a molecule in VASP, in rev-vdW-DF2, optB88-vdW, BEEF-vdW (37 atoms): 1,159 s on 32 vCPUs (AMD EPYC).", "single points of a molecule in VASP, in r²SCAN+rVV10 (37 atoms): 684 s on 32 vCPUs (AMD EPYC).", "search over packings with the learned potential PET-MAD-S and D3, 20 runs (98 to 194 atoms): 902 to 3,357 s each on 32 vCPUs (AMD EPYC, Intel Xeon).", "rev-vdW-DF2 relaxation in VASP, with the learned potential PET-MAD-S choosing the steps, 17 runs (72 to 194 atoms): 538 to 5,498 s each on 32 vCPUs (AMD EPYC, Intel Xeon).", "single points in VASP, in rev-vdW-DF2, optB88-vdW, BEEF-vdW, 5 runs (72 to 194 atoms): 883 to 4,173 s each on 32 vCPUs (AMD EPYC, Intel Xeon).", "single points in VASP, in r²SCAN+rVV10, 6 runs (48 to 194 atoms): 847 to 5,730 s each on 32 vCPUs (AMD EPYC, Intel Xeon).", "single points in VASP, in rev-vdW-DF2, with spin, 3 runs (85 to 194 atoms): 754 to 2,355 s each on 32 vCPUs (AMD EPYC, Intel Xeon).", "search over packings with the learned potential PET-MAD-S and D3, 10 runs (61 to 85 atoms): 234 to 708 s each on 16 vCPUs (AMD EPYC, Intel Xeon).", "rev-vdW-DF2 relaxation in VASP, with the learned potential PET-MAD-S choosing the steps, 2 runs (48 atoms): 1,278 to 5,595 s each on 16 vCPUs (AMD EPYC).", "single points in VASP, in rev-vdW-DF2, optB88-vdW, BEEF-vdW (48 atoms): 981 s on 16 vCPUs (AMD EPYC)."]}